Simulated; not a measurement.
{"formula": "MnSc7Br12", "space_group": "R-3", "property": "magnetic ground state among collinear orders", "method": {"name": "r²SCAN+rVV10", "program": "dft", "known_error": "On oxides and halides that come out as metals without a U in our tests, it told rightly whether a magnet has a net moment or is an antiferromagnet in 25 of 44, and gave moments to 32 of 38 that have no magnetic order. Its competing phases and elements may have used any of our builds. Put on one zero, their energies agreed within 0.13 meV per atom in nine of ten, but about one magnetic run in fifty ended in another state."}, "notes": ["The moments are spins alone, and a site's is that within a sphere whose radius is about 0.4 of its atom's shortest bond.", "A label such as Sc1 counts that element's sites, in the structure's order.", "Plain r²SCAN's moments in the antiferromagnetic metals that we tested were about right where the measured ones are large, but 1 to 2 μB too high where those are about 2 μB or less. Plain r²SCAN also gives moments, small or large, to many metals that have no magnetic order.", "Without a U, r²SCAN+rVV10 can turn an insulating oxide or halide with moments into a metal."], "caution": "Some of these results are doubtful; see the notes after them.", "values": {"magnetic_order": "antiferromagnetic", "kind_of_order_is_decided_in_this_method": true, "net_moment_μB_per_formula_unit": 0.0, "site_moments_μB": {"Mn": [0.52, -0.52], "Sc1": [0.25, -0.25], "Sc2": [0.2, -0.2]}, "list_of_orders": [{"order": "spins opposed in all of the Mn–Sc2 pairs at 2.41 Å, none of the Sc2–Sc2 pairs at 4.24 Å and none at 5.70 Å", "energy_meV_per_magnetic_atom": 0}, {"order": "no moments", "energy_meV_per_magnetic_atom": 332}, {"order": "another order (2.4 μB on Mn and no moment on Sc)", "energy_meV_per_magnetic_atom": 609}]}, "structure": {"cell": {"a": 13.815, "c": 9.51}, "sites": [["Mn", "3a", 0, 0, 0], ["Sc", "3b", 0, 0, 0.5], ["Sc", "18f", 0.0451, 0.1617, 0.858], ["Br", "18f", 0.0214, 0.5871, 0.6614], ["Br", "18f", 0.0506, 0.1773, 0.3364]], "relaxed_in": "r²SCAN+rVV10", "starting_structure": "a guess, made by putting other elements into another crystal's structure, and relaxing or resizing it with learned potentials"}, "ground_state": {"method": "r²SCAN+rVV10", "program": "dft", "energy_above_hull_meV_per_atom": 16}, "notes_on_the_results": {"notes": ["By their coarse meshes of k-points, the list's energies can be several meV off.", "Spins are opposed in 2/3 of the Mn–Mn pairs at 8.58 Å and in none at 9.51 Å. The spins form alternating (110) layers, 6.9 Å apart. The pairs that Br bridges at over 140° are Sc–Br–Sc at 5.70 Å (173°), 2/3 opposed.", "This is the lowest state found from 34 collinear starts. The list's distances and energies, per Mn, are from rougher runs with fewer k-points, on the structure relaxed from parallel spins. The order that ends lowest has all of Mn–Sc2 at 2.41 Å, 2/3 of Sc2–Sc2 at 4.24 Å and 2/3 at 5.70 Å opposed. With the two compared states relaxed and with the full k-points, this state lies 10.2 meV per Mn below the state that parallel spins led to. The order that is lowest in the list ends 10.2 meV per Mn above this one. Some spins of a parallel start turned over by themselves, so there is no relaxed parallel state to compare with. One of the rougher runs did end with its spins parallel (2.4 μB on Mn and no moment on Sc), at +612 on the list's scale. The list leaves out further states, from +612 up.", "In its magnetic order, a distortion strains the crystal by up to 0.2% and shifts atoms by up to 0.03 Å, which is averaged out in the structure that is given."]}}